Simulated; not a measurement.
{"formula": "Ba2Ir7O18", "space_group": "P-1", "property": "Bader charges", "method": {"name": "r²SCAN, with Bader's analysis of the density", "program": "our DFT code", "known_error": "In our tests on over 100 crystals, our DFT code's and VASP's mean charges of an element differed by 0.01 e in the median, and by about 0.3 e at most, in perchlorates, where our DFT code's match a calculation with all the electrons."}, "notes": ["Sites are numbered by element in the order of the structure's list, and are given only where an element's atoms differ by 0.05 e or more.", "A Bader charge is not an oxidation state: in a salt it's usually smaller, and in an alloy it also counts how the atoms share the space.", "Our own script averages the atoms' charges, and gives any maximum of the density on a bond between two like atoms of a non-metal or metalloid to those atoms.", "Electrons between the atoms, as in an electride, count as an atom's unless the density has a maximum there.", "The values leave out spin–orbit coupling.", "The remaining notes are on the crystal's structure and ground state.", "Without a U, r²SCAN can turn an insulating oxide or halide with moments into a metal.", "The magnetic orders were compared without spin–orbit coupling, which is strong on Ir, and can change which is lowest.", "r²SCAN can give a metal moments that are too large, or that the real one lacks, and can choose the wrong order."], "caution": "The crystal's structure or ground state is in some doubt; see the notes after the results.", "values": {"mean_charges_e": {"Ba": 1.68, "Ir": 1.93, "O": -0.94}, "charges_of_unlike_sites_e": {"Ir1": 1.95, "Ir2": 1.97, "Ir3": 1.97, "Ir4": 1.85, "O1": -0.96, "O2": -0.97, "O3": -0.92, "O4": -0.85, "O5": -0.98, "O6": -0.99, "O7": -0.94, "O8": -0.97, "O9": -0.87}, "mean_basin_volumes_Å3": {"Ba": 22.1, "Ir": 11.8, "O": 11.2}}, "structure": {"cell": {"a": 6.787, "b": 7.09, "c": 7.592, "alpha": 92.66, "beta": 95.89, "gamma": 115.02}, "sites": [["Ba", "2i", 0.3152, 0.6876, 0.1234], ["Ir", "1a", 0, 0, 0], ["Ir", "2i", 0.1736, 0.3776, 0.699], ["Ir", "2i", 0.1911, 0.8726, 0.6847], ["Ir", "2i", 0.3959, 0.2801, 0.3842], ["O", "2i", 0.0778, 0.2759, 0.9224], ["O", "2i", 0.0941, 0.6, 0.7766], ["O", "2i", 0.0981, 0.1276, 0.251], ["O", "2i", 0.0984, 0.7639, 0.4424], ["O", "2i", 0.2735, 1.0009, 0.9292], ["O", "2i", 0.2787, 0.1652, 0.6121], ["O", "2i", 0.3172, 0.5069, 0.4851], ["O", "2i", 0.4722, 0.555, 0.8097], ["O", "2i", 0.4933, 0.92, 0.6694]], "relaxed_in": "r²SCAN", "starting_structure": "a guess, made by putting other elements into another crystal's structure, and relaxing or resizing it with learned potentials"}, "ground_state": {"method": "r²SCAN", "program": "our DFT code", "energy_above_hull_meV_per_atom": 0, "magnetic_order": "antiferromagnetic", "kind_of_order_is_decided_in_this_method": false}, "notes_on_the_results": {"notes": ["The remaining notes are on the crystal's structure and ground state.", "The magnetic order is undecided, since the lowest states are too close to rank with confidence.", "Spin–orbit coupling takes the ground state's density of states at the Fermi level from 0.35 to 0.45 per eV per atom.", "Spin–orbit coupling takes the ground state's largest spin moment from 0.32 to 0.13 μB."]}, "run_times": {"this_property": ["Our DFT code, r²SCAN single point with Bader charges (54 atoms, 160 k-points, spin-polarised): 22 min on 16 vCPUs (AMD EPYC)."]}}